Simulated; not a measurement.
{"solid": "NbF5", "about": "A crystal that was tested as a rival to conductors in their atomic layer deposition. It may be unstable, or no solid at these temperatures. It was relaxed from a database's structure, with no shaking. No other forms were searched, so this needn't be the lowest or the usual one.", "method": "Plane-wave PAW DFT, with no Hubbard U or spin–orbit coupling. rev-vdW-DF2 made the structures, and the other functionals are single points on those. Each energy had a search for lower electronic states, and is extrapolated to no smearing. optB88-vdW is close kin to rev-vdW-DF2, so their agreement shows little, and RPBE has no dispersion, which leaves layered and molecular crystals strained or unbound. Every functional's thermal terms come from rev-vdW-DF2's harmonic phonons (by phonopy), at a fixed volume, with no electronic, magnetic or configurational entropy. Melting, sublimation and other changes of phase are ignored.", "lab_check": "This sort of solid hasn't been checked against measurements here.", "formation_in_eV_an_atom": {"from": "solid Nb and F₂ as an ideal gas at 1 bar", "static_energy": {"rev-vdW-DF2": -3.178, "r²SCAN+rVV10": -3.36, "optB88-vdW": -3.258, "RPBE": -3.02}, "agreement_on_that": "The methods agree on the sign, and range over 0.34 eV an atom, or 11% of their mean.", "enthalpy_at_298_K": {"rev-vdW-DF2": -3.16, "r²SCAN+rVV10": -3.342, "optB88-vdW": -3.24, "RPBE": -3.002}, "free_energy_at_200_°C": {"rev-vdW-DF2": -2.853, "r²SCAN+rVV10": -3.035, "optB88-vdW": -2.933, "RPBE": -2.695}, "free_energy_at_300_°C": {"rev-vdW-DF2": -2.79, "r²SCAN+rVV10": -2.972, "optB88-vdW": -2.87, "RPBE": -2.632}, "free_energy_at_400_°C": {"rev-vdW-DF2": -2.728, "r²SCAN+rVV10": -2.91, "optB88-vdW": -2.809, "RPBE": -2.57}}, "in_rev-vdW-DF2": {"space_group": "C2/m (12)", "volume_in_Å³_an_atom": 14.72, "shortest_distances_in_Å": {"F–F": 2.634, "F–Nb": 1.842}, "structure": {"cell": {"a_Å": 8.708, "b_Å": 8.708, "c_Å": 5.092, "alpha": 93.851, "beta": 93.851, "gamma": 112.792}, "fractional_positions": "Nb 0.2597 0.2597 0.7440; Nb 0.7403 0.7403 0.2560; Nb 0.2028 0.7972 0.0000; Nb 0.7972 0.2028 0.0000; F 0.1678 0.5943 0.1274; F 0.4057 0.8322 0.8726; F 0.8322 0.4057 0.8726; F 0.5943 0.1678 0.1274; F 0.8689 0.8689 0.5600; F 0.1311 0.1311 0.4400; F 0.6603 0.6603 0.9007; F 0.3397 0.3397 0.0993; F 0.5367 0.7286 0.3543; F 0.2714 0.4633 0.6457; F 0.4633 0.2714 0.6457; F 0.7286 0.5367 0.3543; F 0.7827 0.9737 0.1214; F 0.0263 0.2173 0.8786; F 0.2173 0.0263 0.8786; F 0.9737 0.7827 0.1214; F 0.7067 0.0759 0.6743; F 0.9241 0.2933 0.3257; F 0.2933 0.9241 0.3257; F 0.0759 0.7067 0.6743"}, "phonons": {"atoms_in_the_supercell": 48, "highest_in_cm⁻¹_with_no_LO–TO_splitting": 736, "zero_point_energy_in_eV_an_atom": 0.054, "entropy_at_298_K_in_J/K_a_mole_of_formula_units": 164.9}}, "Kohn–Sham_gap_in_eV_on_the_k-mesh,_which_can_miss_the_band_edges_or_a_crossing": {"rev-vdW-DF2": 4.93, "r²SCAN+rVV10": 5.44, "optB88-vdW": 4.94, "RPBE": 4.97}, "doubts": ["Some of these results are doubtful; see the notes after them."], "notes_on_the_results": {"doubts": ["5.2% of its modes are imaginary, down to 120i cm⁻¹, so either this structure would distort or the supercell or its k-mesh is too small. They count as 50 cm⁻¹, which makes its entropy doubtful."]}, "run_times": ["rev-vdW-DF2 relaxation of a crystal (24 atoms): 9 s on 16 vCPUs (AMD EPYC).", "rev-vdW-DF2 single point, with a search for lower electronic states (24 atoms): 11 s on 16 vCPUs (AMD EPYC).", "r²SCAN+rVV10 single point, with a search for lower electronic states (24 atoms): 19 s on 16 vCPUs (AMD EPYC).", "optB88-vdW single point, with a search for lower electronic states (24 atoms): 10 s on 16 vCPUs (AMD EPYC).", "RPBE single point, with a search for lower electronic states (24 atoms): 10 s on 16 vCPUs (AMD EPYC).", "rev-vdW-DF2 forces for phonopy's finite displacements, in the DFT code (48 atoms): 135 s on 16 vCPUs (AMD EPYC)."]}